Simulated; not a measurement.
{"material": "amorphous Si₅₆La₃₀Al₁₄ oxide", "family": "silicate, aluminate and oxynitride glasses", "design": {"Al": 14, "Mg": 0, "Sr": 0, "La": 30, "Y": 0, "Sc": 0, "Ta": 0, "Ti": 0, "nitrogen": 0}, "nominal_atomic_percent": {"Si": 20.14, "La": 10.79, "Al": 5.04, "O": 64.03}, "method": "One small cell of this glass, which a learned potential quenched from the melt. r²SCAN in the DFT code relaxed the atoms without spin, in a cell whose volume the potential had set, and HSE06 was run on the result. A gap lies between a cell's highest filled and lowest empty levels at Γ, so tail and defect states count. The formation energy is from the elements' crystals and O₂ and N₂ molecules, with no correction. The quench is many orders of magnitude faster than any real melt's, and the glass has no hydrogen or pores, so a deposited film may be denser or lighter. This composition may crystallise or unmix when it is really melted.", "check_against_measurements": "None of these values has been checked against measurements.", "atoms_in_the_cell": {"Al": 4, "La": 8, "O": 50, "Si": 16}, "shows_crystalline_order": false, "formation_energy_ev_per_atom": -3.199, "r2scan_gap_ev": 4.748, "hse06_gap_ev": 5.988, "relaxation": {"converged": true, "steps": 9, "energy_change_ev": -0.106, "largest_force_left_ev_per_angstrom": 0.068}, "structure_from_the_learned_potential": {"cubic_cell_side_angstrom": 10.444, "positions_angstrom": {"Al": [[7.744, 4.597, 10.251], [6.178, 8.488, 7.712], [5.677, 0.435, 4.064], [2.518, 0.895, 9.161]], "La": [[7.894, 0.912, 8.805], [2.003, 8.131, 8.442], [8.312, 7.845, 4.894], [8.614, 4.005, 5.705], [8.799, 7.555, 0.556], [9.632, 2.829, 1.995], [2.551, 1.206, 2.839], [0.786, 4.755, 9.315]], "O": [[7.924, 8.202, 7.443], [8.835, 2.052, 4.119], [5.304, 8.947, 1.033], [3.072, 1.721, 0.256], [6.333, 9.365, 9.241], [6.055, 1.833, 3.088], [9.089, 9.808, 0.022], [10.159, 7.205, 8.764], [6.403, 4.588, 3.142], [0.514, 0.782, 1.608], [9.846, 4.72, 3.705], [9.156, 6.18, 6.464], [0.295, 7.848, 1.567], [1.451, 3.266, 3.131], [8.232, 1.503, 6.547], [1.09, 10.337, 9.551], [9.633, 1.789, 10.106], [7.265, 10.28, 4.564], [2.461, 3.452, 6.338], [7.963, 5.955, 8.951], [5.491, 9.772, 6.78], [2.919, 8.087, 2.012], [3.631, 9.761, 9.621], [4.028, 5.556, 5.762], [4.581, 1.165, 5.219], [5.715, 1.821, 7.551], [6.586, 6.418, 5.421], [0.808, 1.285, 6.354], [1.596, 5.439, 4.922], [1.675, 2.465, 8.651], [9.453, 4.714, 0.34], [5.537, 1.064, 10.399], [1.692, 10.346, 4.312], [5.224, 7.04, 7.614], [5.971, 4.446, 7.026], [3.304, 0.746, 7.568], [5.179, 6.958, 2.703], [7.255, 3.343, 8.987], [4.639, 9.641, 3.339], [1.993, 6.617, 10.378], [2.087, 5.819, 7.561], [4.772, 3.27, 1.446], [7.782, 7.019, 2.792], [1.621, 5.73, 2.357], [9.653, 10.083, 5.181], [6.779, 5.775, 0.801], [4.642, 3.411, 9.285], [1.109, 9.025, 6.607], [10.396, 3.658, 7.163], [7.393, 3.186, 1.169]], "Si": [[2.54, 5.09, 6.185], [6.198, 3.191, 2.271], [4.52, 2.39, 0.119], [5.841, 3.323, 8.176], [1.709, 7.097, 1.475], [8.485, 0.809, 5.101], [1.24, 2.642, 7.091], [1.03, 4.801, 3.549], [5.117, 9.885, 10.192], [0.819, 10.254, 5.638], [5.448, 5.929, 6.438], [6.512, 6.071, 2.385], [4.685, 0.739, 6.768], [4.483, 8.378, 2.329], [8.816, 6.858, 7.901], [10.366, 0.386, 0.142]]}}, "structure_relaxed_by_dft": {"cubic_cell_side_angstrom": 10.444, "positions_angstrom": {"Al": [[7.714, 4.63, 10.267], [6.183, 8.534, 7.711], [5.728, 0.426, 4.054], [2.541, 0.869, 9.131]], "La": [[7.878, 0.951, 8.812], [2.06, 8.07, 8.445], [8.339, 7.784, 4.904], [8.72, 3.914, 5.705], [8.784, 7.567, 0.553], [9.582, 2.802, 1.981], [2.526, 1.196, 2.836], [0.787, 4.727, 9.34]], "O": [[7.915, 8.184, 7.428], [8.932, 1.979, 4.138], [5.29, 8.915, 1.022], [3.064, 1.656, 0.246], [6.383, 9.343, 9.27], [6.216, 1.833, 3.124], [9.103, 9.848, 10.424], [10.132, 7.186, 8.785], [6.341, 4.591, 3.118], [0.515, 0.814, 1.567], [9.809, 4.689, 3.677], [9.132, 6.141, 6.489], [0.27, 7.847, 1.602], [1.41, 3.255, 3.097], [8.287, 1.449, 6.541], [1.11, 10.318, 9.521], [9.672, 1.82, 10.043], [7.307, 10.233, 4.56], [2.516, 3.44, 6.339], [7.91, 5.993, 8.973], [5.59, 9.889, 6.816], [2.9, 8.117, 2.006], [3.662, 9.731, 9.558], [3.956, 5.64, 5.723], [4.602, 1.175, 5.173], [5.724, 1.948, 7.481], [6.508, 6.499, 5.444], [0.854, 1.27, 6.333], [1.497, 5.372, 4.965], [1.696, 2.444, 8.649], [9.434, 4.736, 0.341], [5.539, 1.031, 10.385], [1.702, 10.315, 4.291], [5.097, 7.175, 7.583], [5.825, 4.592, 7.135], [3.354, 0.812, 7.547], [5.139, 6.961, 2.713], [7.248, 3.394, 8.963], [4.657, 9.664, 3.315], [1.965, 6.6, 10.418], [2.068, 5.785, 7.57], [4.716, 3.13, 1.531], [7.753, 7.007, 2.812], [1.609, 5.747, 2.406], [9.696, 10.012, 5.213], [6.747, 5.811, 0.808], [4.656, 3.4, 9.358], [1.221, 9.028, 6.617], [0.014, 3.624, 7.152], [7.34, 3.215, 1.134]], "Si": [[2.51, 5.077, 6.186], [6.184, 3.181, 2.277], [4.507, 2.336, 0.139], [5.809, 3.399, 8.199], [1.689, 7.102, 1.502], [8.538, 0.74, 5.104], [1.307, 2.613, 7.086], [0.999, 4.779, 3.549], [5.131, 9.846, 10.171], [0.866, 10.229, 5.643], [5.35, 6.031, 6.447], [6.475, 6.083, 2.389], [4.726, 0.813, 6.738], [4.467, 8.385, 2.328], [8.793, 6.843, 7.915], [10.391, 0.407, 0.091]]}}, "run_times": ["a learned potential's quench at 7 K/ps in LAMMPS, 4 melts to a run, 4 runs (398 to 403 atoms): 3,530 to 3,688 s each on 4 vCPUs (AMD EPYC).", "a learned potential's quench of 6 small cells in LAMMPS (78 atoms): 297 s on 4 vCPUs (AMD EPYC).", "r²SCAN relaxation, 6 runs (78 to 83 atoms): 19 to 92 s each on 16 vCPUs (AMD EPYC, Intel Xeon).", "r²SCAN single point, 6 runs (78 to 83 atoms): 6 to 11 s each on 16 vCPUs (AMD EPYC, Intel Xeon).", "HSE06 single point, 6 runs (78 to 83 atoms): 13 to 23 s each on 16 vCPUs (AMD EPYC, Intel Xeon)."]}